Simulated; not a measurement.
{"formula": "Zr4CuSi4", "space_group": "C2/m", "property": "orbital make-up of the electronic states", "method": {"name": "r²SCAN, with Löwdin's projections of the states", "program": "our DFT code", "known_error": "In our tests on 61 crystals, our DFT code and VASP agreed within 0.05 eV on a centre and 1 point on a share nine times in ten, but another choice of orbitals often changes a share by 10 to 60% of itself, and typically moves a centre by 0.1 eV, or by 0.3 for an early metal's d and 0.7 for a metal's p."}, "notes": ["Our DFT code projects the states on free atoms' orbitals, made orthogonal by Löwdin's method, and our own script averages over energy, so counts and shares are approximate.", "A shell's centre is the mean energy of the middle 80% of its filled states, over all its element's atoms, and its marks are the means around their 10% and 90% points. Its count includes its share of the bonds, so a formally empty shell has one too.", "Energies are from the Fermi level, and states are counted down to −12 eV, or −17 for Zr 4d and Si 3p. A shell may have gaps between its marks, so its centre is a mean and needn't be a level. Weight in a distant band can pull a mark far out, and the centre too.", "Densities of states are of both spins, and are converged to about 5%, except beside narrow peaks and in dips. Those at the Fermi level are averaged over about 0.1 eV, so beside a steep edge they take in its tail.", "The rest of the states lies in shells that aren't named, such as most elements' outer s, or in no orbital, as between the atoms. Most metals' empty p shells aren't projected on, so their neighbours' counts and shares take in part of that weight."], "structure": {"cell": {"a": 9.83, "b": 3.783, "c": 8.698, "beta": 109.44}, "sites": [["Zr", "4i", 0.1085, 0, 0.3802], ["Zr", "4i", 0.2442, 0, 0.8424], ["Cu", "2a", 0, 0, 0], ["Si", "4i", 0.3876, 0, 0.386], ["Si", "4i", 0.4639, 0, 0.1482]], "relaxed_in": "r²SCAN", "starting_structure": "a guess, made by putting other elements into another crystal's structure, and relaxing or resizing it with learned potentials"}, "values": {"filled_shells": {"Zr 4d": {"electrons_per_atom": 3.2, "centre_eV": -2.1, "lower_mark_eV": -6.1, "upper_mark_eV": -0.4}, "Cu 3d": {"electrons_per_atom": 9.6, "centre_eV": -3.76, "lower_mark_eV": -4.7, "upper_mark_eV": -2.5}, "Si 3p": {"electrons_per_atom": 3.0, "centre_eV": -3.55, "lower_mark_eV": -7.2, "upper_mark_eV": -1.4}}, "states_at_the_fermi_level_per_eV_per_atom": 0.36, "mean_states_per_eV_per_atom_in_ranges_from_the_fermi_level": {"−1.5 to 0 eV": 0.6, "−0.3 to 0 eV": 0.49, "0 to 0.3 eV": 0.29, "0 to 1.5 eV": 0.35}, "shares_at_the_fermi_level_percent": {"Zr 4d": 76, "Si 3p": 13, "Cu 3d": 4, "the rest": 7}, "states_at_the_fermi_level_per_eV_per_atom_of_its_element": {"Zr 4d": 0.62, "Cu 3d": 0.14, "Si 3p": 0.1}}, "ground_state": {"method": "r²SCAN", "program": "our DFT code", "energy_above_hull_meV_per_atom": 0, "magnetic_order": "none"}, "notes_on_the_results": {"notes": ["Within 1.5 eV of the Fermi level the density of states, per eV and atom and averaged over about 0.1 eV, is highest (0.86) at −1.25 eV. Within 1.5 eV of the Fermi level it is lowest (0.15) at +0.45 eV."]}, "run_times": {"this_property": ["Our DFT code, r²SCAN single point with density of states (9 atoms, 11×11×11 k-mesh, 19×19×19 k-mesh for the density of states): 99 s on 16 vCPUs (AMD EPYC)."]}}